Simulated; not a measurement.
{"formula": "Fr2Cl13", "space_group": "P-1", "property": "orbital make-up of the electronic states", "method": {"name": "r²SCAN+rVV10, with Löwdin's projections of the states", "program": "our DFT code", "known_error": "In our tests on 61 crystals, our DFT code and VASP agreed within 0.05 eV on a centre and 1 point on a share nine times in ten, but another choice of orbitals often changes a share by 10 to 60% of itself, and typically moves a centre by 0.1 eV, or by 0.3 for an early metal's d and 0.7 for a metal's p."}, "notes": ["Our DFT code projects the states on free atoms' orbitals, made orthogonal by Löwdin's method, and our own script averages over energy, so counts and shares are approximate.", "A shell's centre is the mean energy of the middle 80% of its filled states, over all its element's atoms, and its marks are the means around their 10% and 90% points. Its count includes its share of the bonds, so a formally empty shell has one too.", "Energies are from the Fermi level, and states are counted down to −17 eV. A shell may have gaps between its marks, so its centre is a mean and needn't be a level. Weight in a distant band can pull a mark far out, and the centre too.", "Densities of states are of both spins, and are converged to about 5%, except beside narrow peaks and in dips. Those at the Fermi level are averaged over about 0.1 eV, so beside a steep edge they take in its tail.", "The empty d shell of Fr isn't projected on, though those of Ca, Sr and Ba are. So the other atoms' figures take in part of that weight, and can read up to about a fifth higher than they would beside one of those three.", "The rest of the states lies in shells that aren't named, such as most elements' outer s, or in no orbital, as between the atoms. Most metals' empty p shells aren't projected on, so their neighbours' counts and shares take in part of that weight.", "The values leave out spin–orbit coupling.", "The remaining notes are on the crystal's structure and ground state.", "Nearly all the compounds of Fr from which the hull is built are copies of like elements' compounds, so a missing competing phase is likelier than usual.", "DFT overbinds the Cl₃⁻ ion. In our test of the free ion, Cl⁻ and Cl₂ bind by 1.07 eV in CCSD(T), but by 1.50 in r²SCAN and 1.29 in HSE06. So a crystal that holds it can seem more stable than it is, by about that difference for each ion. In our tests on three salts of Br₃⁻ and I₃⁻, which are measured from the solid halogens, r²SCAN and HSE06 differed by under 0.1 eV, against 0.6 to 0.7 for those of F₃⁻."], "caution": "The crystal's structure or ground state is in some doubt; see the notes after the results.", "values": {"filled_shells": {"Cl 3p": {"electrons_per_atom": 5.1, "centre_eV": -2.82, "lower_mark_eV": -5.9, "upper_mark_eV": -1.1}}, "states_at_the_fermi_level_per_eV_per_atom": 0.079, "mean_states_per_eV_per_atom_in_ranges_from_the_fermi_level": {"−1.5 to 0 eV": 0.7, "−0.3 to 0 eV": 0.093, "0 to 0.3 eV": 0.088, "0 to 1.5 eV": 0.065}, "shares_at_the_fermi_level_percent": {"Cl 3p": 93, "the rest": 7}, "states_at_the_fermi_level_per_eV_per_atom_of_its_element": {"Cl 3p": 0.085}}, "structure": {"cell": {"a": 6.957, "b": 7.146, "c": 10.493, "alpha": 103.92, "beta": 106.45, "gamma": 92.16}, "sites": [["Fr", "2i", 0.3089, 0.0944, 0.7733], ["Cl", "1a", 0, 0, 0], ["Cl", "2i", 0.0744, 0.2628, 0.4871], ["Cl", "2i", 0.1159, 0.7536, 0.0964], ["Cl", "2i", 0.2448, 0.7292, 0.4694], ["Cl", "2i", 0.3213, 0.6493, 0.9151], ["Cl", "2i", 0.507, 0.6022, 0.7893], ["Cl", "2i", 0.4137, 0.2323, 0.4816]], "relaxed_in": "r²SCAN+rVV10", "starting_structure": "a guess, made by putting other elements into another crystal's structure, with its cell estimated from like compounds, by learned potentials and a fit to DFT's volumes"}, "ground_state": {"method": "r²SCAN+rVV10", "program": "our DFT code", "energy_above_hull_meV_per_atom": 86, "magnetic_order": "none"}, "notes_on_the_results": {"notes": ["Within 1.5 eV of the Fermi level the density of states, per eV and atom and averaged over about 0.1 eV, is highest (1.75) at the lower end of that range. Unaveraged, it is under 0.002, as in a gap or a very light band, from about +0.84 to +1.04 eV.", "The remaining notes are on the crystal's structure and ground state.", "The crystal's relaxation moved far from the starting structure.", "Started from a learned potential's guess instead, DFT relaxes the crystal into another form, with space group P-1 and 30.92 Å³ per atom, which is 16 meV per atom lower, and which the energy above the hull doesn't count.", "In our runs, under 1% of the halogen-rich crystals that began from a measured structure were metals without moments. So the real crystal may distort, split its valences or take moments, and have a gap, though HSE06 seldom opened one in such a metal's own structure."]}, "run_times": {"this_property": ["Our DFT code, r²SCAN+rVV10 single point with density of states (15 atoms, 120 k-points, 700-point k-mesh for the density of states): 2.8 min on 16 vCPUs (Intel Xeon)."]}}